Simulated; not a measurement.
{"series": "Wet etching of SiH(SiH₃)₂–SiH₃ by HF", "what_changes": "the number of explicit waters", "about": "These values are gathered from the members' own records, and the series may have further members that aren't given here. A pair of members is compared in the methods that have both. The methods disagree on it if two put it in opposite orders, each by more than any stated margin, and it's otherwise too close to tell if one is within that margin. Signs are counted likewise. A percentage is null where the mean size is within the margin. Agreement between methods doesn't show that they're right.", "quantities": [{"quantity": "the free-energy barrier at 25 °C, in kJ/mol, as the largest rise from the separate reactants, their complex or an intermediate", "methods_and_checks": ["Each cluster is a free molecule, whose name gives the bond that breaks after a dash, or as atoms 1 and 2 of its SMILES, and one step's rate isn't a film's etch rate. The functionals' values are def2-TZVPD single points by PySCF 2.15.1, in SMD water unless another continuum is named, on B3LYP-D4's structures, which a learned potential proposed, and with B3LYP-D4's vibrations. Any CCSD(T) is Psi4 1.11's DLPNO, with MP2's correction to the basis limit and ωB97M-V's solvation. The separate reactants are the cluster alone, and the etchant with its waters, each at 1 mol/L but for water, which is pure. Every method's barrier is along the path whose top is the lowest found by ωB97M-V, though it may start from a minimum beside that path, and every method's highest free energy is on that same path, which needn't be the lowest by the other methods. These calculations missed their check against measurements. ωB97M-V's barriers are 13 kJ/mol (17%) off on average for molecules in water, and order 49 of 53 clearly different pairs rightly, but its differences are about as far off as the measured ones are large. Against films' etch rates it's 27 kJ/mol (30%) off for Si, Ge and their compounds, and 44 (54%) too low for metals' oxides. It orders only 24 of 35 clear pairs of films rightly, and wrongly makes nitride faster than silica in dilute HF, and Ge slower than Si in H₂O₂."], "members": [{"member": "no further water molecules", "note": "Direct.", "ωB97M-V": 187.6, "PBE0-D3(BJ)": 190.3, "r²SCAN-D4": 176.2, "LC-ωPBE-D3(BJ)": 192.4, "CCSD(T)": 202.8, "ωB97M-V in C-PCM": 191.3}, {"member": "1 further water molecule", "note": "Associative.", "ωB97M-V": 159.6, "PBE0-D3(BJ)": 163.9, "r²SCAN-D4": 160.4, "LC-ωPBE-D3(BJ)": 176.0, "CCSD(T)": 178.5, "ωB97M-V in C-PCM": 187.0}, {"member": "2 further water molecules", "note": "Direct.", "ωB97M-V": 134.6, "PBE0-D3(BJ)": 137.8, "r²SCAN-D4": 132.6, "LC-ωPBE-D3(BJ)": 148.5, "CCSD(T)": 154.6, "ωB97M-V in C-PCM": 151.4}, {"member": "3 further water molecules", "note": "Direct.", "ωB97M-V": 119.2, "PBE0-D3(BJ)": 125.9, "r²SCAN-D4": 120.8, "LC-ωPBE-D3(BJ)": 132.0, "CCSD(T)": 135.5, "ωB97M-V in C-PCM": 129.0}, {"member": "4 further water molecules", "note": "Associative.", "ωB97M-V": 119.4, "PBE0-D3(BJ)": 127.6, "r²SCAN-D4": 120.1, "LC-ωPBE-D3(BJ)": 134.5, "CCSD(T)": 135.9, "ωB97M-V in C-PCM": 128.5}, {"member": "6 further water molecules", "note": "Direct.", "ωB97M-V": 117.0, "PBE0-D3(BJ)": 128.0, "r²SCAN-D4": 123.0, "LC-ωPBE-D3(BJ)": 133.5, "ωB97M-V in C-PCM": 128.0}], "agreement": {"margin": 4.0, "all methods": {"on_each_member's_sign": {"agree": 6, "disagree": 0}, "on_each_pair's_order": {"agree": 12, "disagree": 0, "too_close_to_tell": 3}}, "PBE0-D3(BJ) against ωB97M-V": {"on_each_member's_sign": {"agree": 6, "disagree": 0}, "on_each_pair's_order": {"agree": 12, "disagree": 0, "too_close_to_tell": 3}, "mean_difference": 6.02, "mean_absolute_difference_as_percent_of_the_mean_size": 4.3, "mean_absolute_difference_in_changes_between_members_as_percent_of_their_mean_size": 12.0}, "r²SCAN-D4 against ωB97M-V": {"on_each_member's_sign": {"agree": 6, "disagree": 0}, "on_each_pair's_order": {"agree": 12, "disagree": 0, "too_close_to_tell": 3}, "mean_difference": -0.717, "mean_absolute_difference_as_percent_of_the_mean_size": 2.7, "mean_absolute_difference_in_changes_between_members_as_percent_of_their_mean_size": 20.0}, "LC-ωPBE-D3(BJ) against ωB97M-V": {"on_each_member's_sign": {"agree": 6, "disagree": 0}, "on_each_pair's_order": {"agree": 12, "disagree": 0, "too_close_to_tell": 3}, "mean_difference": 13.3, "mean_absolute_difference_as_percent_of_the_mean_size": 9.5, "mean_absolute_difference_in_changes_between_members_as_percent_of_their_mean_size": 14.4}, "ωB97M-V in C-PCM against ωB97M-V": {"on_each_member's_sign": {"agree": 6, "disagree": 0}, "on_each_pair's_order": {"agree": 12, "disagree": 0, "too_close_to_tell": 3}, "mean_difference": 13.0, "mean_absolute_difference_as_percent_of_the_mean_size": 9.3, "mean_absolute_difference_in_changes_between_members_as_percent_of_their_mean_size": 29.2}, "CCSD(T) against ωB97M-V": {"on_each_member's_sign": {"agree": 5, "disagree": 0}, "on_each_pair's_order": {"agree": 9, "disagree": 0, "too_close_to_tell": 1}, "mean_difference": 17.4, "mean_absolute_difference_as_percent_of_the_mean_size": 12.1, "mean_absolute_difference_in_changes_between_members_as_percent_of_their_mean_size": 6.9}}}, {"quantity": "the path's highest free energy above the separate reactants at 25 °C, in kJ/mol", "methods_and_checks": ["Each cluster is a free molecule, whose name gives the bond that breaks after a dash, or as atoms 1 and 2 of its SMILES, and one step's rate isn't a film's etch rate. The functionals' values are def2-TZVPD single points by PySCF 2.15.1, in SMD water unless another continuum is named, on B3LYP-D4's structures, which a learned potential proposed, and with B3LYP-D4's vibrations. Any CCSD(T) is Psi4 1.11's DLPNO, with MP2's correction to the basis limit and ωB97M-V's solvation. The separate reactants are the cluster alone, and the etchant with its waters, each at 1 mol/L but for water, which is pure. Every method's barrier is along the path whose top is the lowest found by ωB97M-V, though it may start from a minimum beside that path, and every method's highest free energy is on that same path, which needn't be the lowest by the other methods. These calculations missed their check against measurements. ωB97M-V's barriers are 13 kJ/mol (17%) off on average for molecules in water, and order 49 of 53 clearly different pairs rightly, but its differences are about as far off as the measured ones are large. Against films' etch rates it's 27 kJ/mol (30%) off for Si, Ge and their compounds, and 44 (54%) too low for metals' oxides. It orders only 24 of 35 clear pairs of films rightly, and wrongly makes nitride faster than silica in dilute HF, and Ge slower than Si in H₂O₂."], "members": [{"member": "no further water molecules", "ωB97M-V": 187.6, "PBE0-D3(BJ)": 190.3, "r²SCAN-D4": 176.2, "LC-ωPBE-D3(BJ)": 192.4, "CCSD(T)": 202.8, "ωB97M-V in C-PCM": 191.3}, {"member": "1 further water molecule", "ωB97M-V": 159.6, "PBE0-D3(BJ)": 163.9, "r²SCAN-D4": 160.4, "LC-ωPBE-D3(BJ)": 176.0, "CCSD(T)": 178.5, "ωB97M-V in C-PCM": 187.0}, {"member": "2 further water molecules", "ωB97M-V": 134.6, "PBE0-D3(BJ)": 137.8, "r²SCAN-D4": 132.6, "LC-ωPBE-D3(BJ)": 148.5, "CCSD(T)": 154.6, "ωB97M-V in C-PCM": 151.4}, {"member": "3 further water molecules", "ωB97M-V": 119.2, "PBE0-D3(BJ)": 125.9, "r²SCAN-D4": 120.8, "LC-ωPBE-D3(BJ)": 132.0, "CCSD(T)": 135.5, "ωB97M-V in C-PCM": 129.0}, {"member": "4 further water molecules", "ωB97M-V": 119.4, "PBE0-D3(BJ)": 127.6, "r²SCAN-D4": 120.1, "LC-ωPBE-D3(BJ)": 134.5, "CCSD(T)": 135.9, "ωB97M-V in C-PCM": 128.5}, {"member": "6 further water molecules", "ωB97M-V": 117.0, "PBE0-D3(BJ)": 128.0, "r²SCAN-D4": 123.0, "LC-ωPBE-D3(BJ)": 133.5, "ωB97M-V in C-PCM": 128.0}], "agreement": {"margin": 4.0, "all methods": {"on_each_member's_sign": {"agree": 6, "disagree": 0}, "on_each_pair's_order": {"agree": 12, "disagree": 0, "too_close_to_tell": 3}}, "PBE0-D3(BJ) against ωB97M-V": {"on_each_member's_sign": {"agree": 6, "disagree": 0}, "on_each_pair's_order": {"agree": 12, "disagree": 0, "too_close_to_tell": 3}, "mean_difference": 6.02, "mean_absolute_difference_as_percent_of_the_mean_size": 4.3, "mean_absolute_difference_in_changes_between_members_as_percent_of_their_mean_size": 12.0}, "r²SCAN-D4 against ωB97M-V": {"on_each_member's_sign": {"agree": 6, "disagree": 0}, "on_each_pair's_order": {"agree": 12, "disagree": 0, "too_close_to_tell": 3}, "mean_difference": -0.717, "mean_absolute_difference_as_percent_of_the_mean_size": 2.7, "mean_absolute_difference_in_changes_between_members_as_percent_of_their_mean_size": 20.0}, "LC-ωPBE-D3(BJ) against ωB97M-V": {"on_each_member's_sign": {"agree": 6, "disagree": 0}, "on_each_pair's_order": {"agree": 12, "disagree": 0, "too_close_to_tell": 3}, "mean_difference": 13.3, "mean_absolute_difference_as_percent_of_the_mean_size": 9.5, "mean_absolute_difference_in_changes_between_members_as_percent_of_their_mean_size": 14.4}, "ωB97M-V in C-PCM against ωB97M-V": {"on_each_member's_sign": {"agree": 6, "disagree": 0}, "on_each_pair's_order": {"agree": 12, "disagree": 0, "too_close_to_tell": 3}, "mean_difference": 13.0, "mean_absolute_difference_as_percent_of_the_mean_size": 9.3, "mean_absolute_difference_in_changes_between_members_as_percent_of_their_mean_size": 29.2}, "CCSD(T) against ωB97M-V": {"on_each_member's_sign": {"agree": 5, "disagree": 0}, "on_each_pair's_order": {"agree": 9, "disagree": 0, "too_close_to_tell": 1}, "mean_difference": 17.4, "mean_absolute_difference_as_percent_of_the_mean_size": 12.1, "mean_absolute_difference_in_changes_between_members_as_percent_of_their_mean_size": 6.9}}}]}